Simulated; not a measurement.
{"material": "Fdd2 Sr₃P₄(010) on P-42₁m BaSe₃(101)", "family": "junctions of semiconductors and insulators", "design": {"substrate": "BaSe3", "film": "Sr3P4", "fit": 1}, "method": "One abrupt interface between two stoichiometric slabs in vacuum, at 0 K, with the film strained to the substrate. Indices are on the axes of each space group's standard setting. Each crystal was relaxed beforehand in r²SCAN+rVV10 in VASP. The learned potential PET-MAD ranked its faces and endings, and with D3 chose the arrangement, and but for magnetic metals and some other magnets set the film's thinning and inner displacements and each slab's far face, which DFT holds as they are. r²SCAN+rVV10 in our DFT code (PAW, 480 eV, dipole correction) relaxed up to 6 Å on each side of the interface, and the same atoms of each slab alone, for up to three pairs of endings. The values are those of the pair with the highest work of separation less the cost of its two cuts, which is the potential's less what the bare slabs gain in DFT. Band edges are those of the unstrained bulk crystals in HSE06, plus any spin–orbit shift from r²SCAN in VASP, lined up by the atoms' potentials in each slab's middle, and followed to the interface along any field there.", "check_against_measurements": {"summary": "The valence offsets were compared with published measurements on 103 pairs, whatever face was measured, and the conduction offsets on 40, many of them derived from measured gaps. They were 0.91 and 0.93 eV off (root mean square). Half of the valence offsets were within 0.38 eV, but 19 missed by over 1 eV, and the worst by 3.9 eV. Sorted afterwards, those with a face that is said to be made neutral by a partly filled plane, or with a warning of a field, did no better than predicting no change, and those with a gap of over 6 eV were about 1.2 eV off. The work and the dipole are unchecked. About a fifth of the library was added after this comparison: most of its magnets, ordered alloys and semimetals, every crystal of over 24 atoms, and those with Pr, Nd or a noble gas.", "properties": {"valence offset": {"bar": "missed, with a mean error in a change of 0.92 eV, against a bar of 0.35 and 1.76 for predicting no change", "least_change_taken_as_resolved": "0.95 eV"}, "conduction offset": {"bar": "missed, with a mean error in a change of 0.70 eV, against a bar of 0.35 and 1.42 for predicting no change", "least_change_taken_as_resolved": "0.95 eV"}}}, "known_limit": "Our DFT code often warns that a k-mesh, which is shifted off Γ, lacks the crystal's symmetry. For 107 bulk crystals with that warning, the HSE06 gaps were within 0.1 eV of VASP's. Its effect on the slabs is untested.", "warnings": ["Nothing tests how far the two crystals would react in time, or whether this interface could be grown. Other faces, endings or oxygen contents can give very different values."], "caution": "Some of these results are doubtful; see the notes after them.", "substrate": {"formula": "BaSe3", "space_group": "P-42_1m", "lattice_lengths_A": [7.308, 7.308, 4.229], "face": "(101)", "cells_in_the_ending": 1, "outer_planes_before_relaxing": "Se, Ba at 0.6 Å, Se₂ at 1.3 Å, Se₂ at 1.8 Å", "on_the_relaxed_bare_face": "each element's outermost atom lies at a depth of 0.0 Å for Se and 0.9 Å for Ba", "hse06_gap_eV": 1.86, "r2scan_rvv10_gap_without_spin_orbit_coupling_eV": 1.33, "spin_orbit_coupling_included": true, "bare_ionisation_energy_eV": 5.15, "bare_electron_affinity_eV": 3.29}, "film": {"formula": "Sr3P4", "space_group": "Fdd2", "lattice_lengths_A": [14.271, 17.356, 5.837], "face": "(010)", "cells_in_the_ending": 1, "outer_planes_before_relaxing": "SrP, SrP₂ at 1.4 Å, SrP at 2.8 Å", "on_the_relaxed_bare_face": "each element's outermost atom lies at a depth of 0.0 Å for Sr and 0.0 Å for P", "note": "The lattice lengths are the unstrained crystal's, and the bare levels the strained film's.", "hse06_gap_eV": 1.5, "r2scan_rvv10_gap_without_spin_orbit_coupling_eV": 1.08, "spin_orbit_coupling_included": true, "bare_ionisation_energy_eV": 3.74, "bare_electron_affinity_eV": 2.24}, "fit": "3 cells of Sr₃P₄(010) on 2 of BaSe₃(101), with [10-3] along [1-1-1], in 123.4 Å² and 238 atoms; the film is strained by +2.4% and −3.6% in the plane and +0.6% along its normal", "values": {"valence_offset_eV": 0.95, "conduction_offset_eV": 0.6, "work_of_separation_J_per_m2": 0.85, "shortest_distance_across_A": 2.34, "interface_dipole_eV": -0.45, "alignment": "staggered (type II), with the lower conduction edge in BaSe₃ and the higher valence edge in Sr₃P₄"}, "standard_errors": {}, "definitions": {"valence_offset_eV": "The film's valence edge less the substrate's.", "conduction_offset_eV": "The film's conduction edge less the substrate's.", "work_of_separation_J_per_m2": "The energy to part the interface into two relaxed slabs, with the film still strained.", "shortest_distance_across_A": "The shortest distance between an atom of the substrate and one of the film.", "interface_dipole_eV": "How far joining raises the film's levels against the substrate's, from where a common vacuum level puts them."}, "search": ["the learned potential PET-MAD, with D3's dispersion, relaxed 32 placings, and has a work of separation of 0.89 J/m² for this one", "BaSe₃ ends, before relaxing and in one cell of its face, in Se, Ba at 0.6 Å, Se₂ at 1.3 Å, Se₂ at 1.8 Å", "Sr₃P₄ ends, before relaxing and in one cell of its face, in SrP, SrP₂ at 1.4 Å, SrP at 2.8 Å"], "other_endings": [], "bonding": "shortest distance across 2.34 Å (P–Se, the film's atom first); contacts within 1.17 times their covalent radii and 0.7 Å of both atoms' shortest: P–Se 0.8 per nm² at 2.34 Å, Sr–Se 7.3 per nm² at 3.11–3.36 Å, P–Ba 3.2 per nm² at 3.21–3.62 Å", "structure": {"cell_A": [[7.308, 8.443, 0.0], [-7.308, 8.443, 0.0], [0.0, 0.0, 64.8]], "symbols": "Se Ba Se Se Se Se Ba Se Se Ba Se Se Se Se Ba Se Se Ba Se Se Se Se Ba Se Se Ba Se Se Se Se Ba Se Se Ba Se Se Se Se Ba Se Se Ba Se Se Se Se Ba Se Se Ba Se Se Se Se Ba Se Se Ba Se Se Se Se Ba Se Se Ba Se Se Se Se Ba Se Se Ba Se Se Se Se Ba Se Se Ba Se Se Se Se Ba Se Se Ba Se Se Se Se Ba Se Se Ba Se Se Se Se Ba Se Se Ba Se Se Se Se Ba Se Sr P P Sr P P Sr Sr P P Sr P P Sr Sr P P Sr P P Sr Sr P P Sr P P Sr Sr P P Sr P P Sr Sr P P Sr P P Sr Sr P P Sr P P Sr Sr P P Sr P P Sr Sr P P Sr P P Sr Sr P P Sr P P Sr Sr P P Sr P P Sr Sr P P Sr P P Sr Sr P P Sr P P Sr Sr P P Sr P P Sr Sr P P Sr P P Sr Sr P P Sr P P Sr Sr P P Sr P P Sr Sr P P Sr P P Sr", "substrate_atoms": 112, "positions_from_the_learned_potential_A": [[-2.28, 12.36, 6.78], [-3.61, 9.55, 7.73], [0.08, 0.68, 8.14], [2.34, 6.42, 8.17], [5.89, 7.32, 8.5], [3.75, 4.55, 8.67], [-0.06, 4.4, 9.25], [-5.91, 9.78, 10.01], [-2.21, 10.37, 10.56], [3.64, 7.37, 11.16], [-0.01, 7.07, 11.8], [2.25, 4.38, 11.91], [-1.4, 13.63, 12.24], [-3.65, 10.95, 12.36], [0.0, 2.15, 12.99], [1.4, 7.61, 13.64], [5.05, 8.29, 14.17], [3.65, 5.31, 14.82], [0.0, 4.95, 15.45], [-5.05, 10.71, 15.57], [-1.4, 11.51, 15.9], [-3.65, 8.83, 16.02], [-0.0, 0.03, 16.65], [1.4, 5.49, 17.3], [5.05, 6.17, 17.83], [-3.65, 11.63, 18.48], [-0.0, 2.83, 19.11], [-5.05, 8.59, 19.23], [-1.4, 9.39, 19.56], [3.65, 6.72, 19.68], [-0.0, 6.35, 20.31], [1.4, 3.37, 20.96], [-2.26, 12.5, 21.49], [-3.65, 9.52, 22.14], [0.0, 0.71, 22.77], [2.26, 6.48, 22.89], [5.91, 7.28, 23.22], [3.65, 4.6, 23.34], [0.0, 4.24, 23.97], [-5.91, 9.7, 24.62], [-2.26, 10.38, 25.15], [3.65, 7.4, 25.8], [-0.0, 7.04, 26.43], [2.24, 4.39, 26.61], [-1.38, 13.56, 26.85], [-3.67, 10.94, 26.99], [0.01, 2.16, 27.6], [1.49, 7.65, 28.26], [5.15, 8.11, 28.72], [3.75, 5.16, 29.47], [0.21, 5.12, 30.1], [-5.09, 10.64, 30.39], [-1.29, 11.24, 30.54], [-3.83, 8.61, 30.52], [7.09, 8.63, 31.11], [1.64, 5.39, 32.07], [-2.28, 3.91, 6.78], [3.7, 9.55, 7.73], [0.08, 9.12, 8.14], [-4.97, 6.42, 8.17], [-1.42, 7.32, 8.5], [-3.56, 4.55, 8.67], [-0.06, 12.85, 9.25], [1.4, 9.78, 10.01], [5.09, 10.37, 10.56], [-3.67, 7.37, 11.16], [-0.01, 15.51, 11.8], [2.25, 12.82, 11.91], [-1.4, 5.19, 12.24], [3.65, 10.95, 12.36], [-0.0, 10.59, 12.99], [-5.91, 7.61, 13.64], [-2.26, 8.29, 14.17], [-3.65, 5.31, 14.82], [0.0, 13.39, 15.45], [2.26, 10.71, 15.57], [-1.4, 3.07, 15.9], [3.65, 8.83, 16.02], [0.0, 8.47, 16.65], [1.4, 13.93, 17.3], [-2.26, 6.17, 17.83], [3.65, 11.63, 18.48], [0.0, 11.27, 19.11], [2.26, 8.59, 19.23], [5.91, 9.39, 19.56], [-3.65, 6.72, 19.68], [0.0, 14.8, 20.31], [1.4, 11.81, 20.96], [-2.26, 4.06, 21.49], [3.65, 9.52, 22.14], [-0.0, 9.15, 22.77], [-5.05, 6.48, 22.89], [-1.4, 7.28, 23.22], [-3.65, 4.6, 23.34], [0.0, 12.68, 23.97], [1.4, 9.7, 24.62], [5.05, 10.38, 25.15], [-3.65, 7.4, 25.8], [-0.0, 15.48, 26.43], [2.18, 12.79, 26.55], [-1.4, 5.16, 26.91], [3.63, 10.94, 26.98], [-0.07, 10.51, 27.53], [-5.91, 7.6, 28.29], [-2.19, 8.17, 28.85], [-3.81, 5.24, 29.27], [0.33, 12.87, 31.2], [2.22, 11.32, 31.28], [-1.39, 3.41, 30.59], [3.78, 8.6, 30.61], [0.23, 8.28, 31.23], [-5.31, 6.88, 33.02], [0.38, 5.93, 58.0], [1.53, 3.09, 58.02], [2.74, 4.41, 56.71], [-3.56, 10.06, 56.53], [-2.27, 12.84, 56.84], [-1.17, 11.5, 55.39], [0.14, 14.3, 55.25], [-3.46, 12.85, 53.77], [-4.83, 10.07, 53.65], [1.35, 3.03, 52.35], [-7.1, 8.65, 52.32], [-0.99, 14.3, 52.31], [-2.09, 12.9, 50.98], [3.86, 7.25, 50.89], [0.2, 3.02, 49.39], [1.56, 5.86, 49.3], [-4.65, 10.07, 47.97], [-3.46, 12.87, 47.96], [5.0, 7.25, 47.93], [-1.18, 14.29, 46.62], [0.16, 11.45, 46.53], [-3.49, 10.04, 45.02], [2.48, 4.45, 44.92], [1.35, 5.85, 43.62], [0.2, 3.02, 43.59], [-0.99, 11.49, 43.58], [5.22, 7.27, 42.25], [-3.45, 12.87, 42.15], [0.2, 5.84, 40.66], [1.56, 3.04, 40.56], [2.66, 4.45, 39.24], [-3.46, 10.06, 39.22], [-2.31, 12.88, 39.2], [-1.19, 11.48, 37.93], [0.16, 14.2, 37.83], [-3.48, 12.81, 36.3], [-4.74, 10.03, 36.24], [1.46, 2.93, 34.85], [0.14, 0.18, 35.2], [-1.06, 14.25, 34.93], [-2.24, 13.05, 33.57], [3.89, 7.33, 33.43], [-6.92, 8.75, 58.0], [1.53, 14.35, 58.02], [-4.57, 7.23, 56.71], [-3.56, 4.43, 56.53], [-2.27, 7.22, 56.84], [-1.17, 5.88, 55.39], [0.14, 8.67, 55.25], [-3.46, 7.22, 53.77], [2.47, 12.88, 53.65], [1.35, 14.29, 52.35], [0.2, 11.47, 52.32], [-0.99, 8.67, 52.31], [-2.09, 7.27, 50.98], [-3.45, 10.06, 50.89], [0.2, 14.28, 49.39], [-5.75, 8.67, 49.3], [2.66, 12.89, 47.97], [-3.46, 7.24, 47.96], [-2.31, 10.06, 47.93], [-1.18, 8.67, 46.62], [0.16, 5.82, 46.53], [-3.49, 4.41, 45.02], [-4.82, 7.26, 44.92], [-5.96, 8.66, 43.62], [0.2, 14.28, 43.59], [-0.99, 5.86, 43.58], [-2.09, 10.08, 42.25], [-3.45, 7.25, 42.15], [-7.11, 8.65, 40.66], [1.56, 14.3, 40.56], [-4.65, 7.26, 39.24], [-3.46, 4.43, 39.22], [-2.31, 7.25, 39.2], [-1.21, 5.87, 37.85], [0.18, 8.7, 37.71], [-3.44, 7.25, 36.11], [2.52, 12.85, 35.8], [1.2, 14.36, 34.99], [0.37, 11.55, 33.98], [-0.78, 8.78, 34.72], [-1.92, 7.38, 33.47], [-3.42, 10.2, 33.16], [0.38, 11.56, 58.0], [1.53, 8.72, 58.02], [2.74, 10.04, 56.71], [3.75, 7.24, 56.53], [5.04, 10.03, 56.84], [6.14, 8.69, 55.39], [0.14, 3.04, 55.25], [3.85, 10.03, 53.77], [2.47, 7.26, 53.65], [1.35, 8.66, 52.35], [0.2, 5.84, 52.32], [-0.99, 3.04, 52.31], [5.22, 10.08, 50.98], [-3.45, 4.43, 50.89], [0.2, 8.65, 49.39], [1.56, 11.49, 49.3], [2.66, 7.26, 47.97], [3.85, 10.06, 47.96], [-2.31, 4.44, 47.93], [-1.18, 3.04, 46.62], [0.16, 0.19, 46.53], [3.82, 7.23, 45.02], [2.48, 10.08, 44.92], [1.35, 11.48, 43.62], [0.2, 8.65, 43.59], [6.31, 8.67, 43.58], [-2.09, 4.45, 42.25], [3.86, 10.06, 42.15], [0.2, 11.46, 40.66], [1.56, 8.67, 40.56], [2.66, 10.07, 39.24], [3.85, 7.24, 39.22], [5.0, 10.06, 39.2], [6.13, 8.66, 37.94], [0.22, 3.02, 37.79], [3.82, 10.08, 36.27], [2.51, 7.28, 36.21], [1.48, 8.7, 34.8], [0.24, 5.83, 34.87], [-0.84, 2.97, 34.9], [5.37, 10.0, 33.66], [-2.99, 4.39, 33.16]], "relaxed_positions_A": [[-2.28, 12.36, 6.78], [-3.61, 9.55, 7.73], [0.08, 0.68, 8.14], [2.34, 6.42, 8.17], [5.89, 7.32, 8.5], [3.75, 4.55, 8.67], [-0.06, 4.4, 9.25], [-5.91, 9.78, 10.01], [-2.21, 10.37, 10.56], [3.64, 7.37, 11.16], [-0.01, 7.07, 11.8], [2.25, 4.38, 11.91], [-1.4, 13.63, 12.24], [-3.65, 10.95, 12.36], [0.0, 2.15, 12.99], [1.4, 7.61, 13.64], [5.05, 8.29, 14.17], [3.65, 5.31, 14.82], [0.0, 4.95, 15.45], [-5.05, 10.71, 15.57], [-1.4, 11.51, 15.9], [-3.65, 8.83, 16.02], [0.0, 0.03, 16.65], [1.4, 5.49, 17.3], [5.05, 6.17, 17.83], [-3.65, 11.63, 18.48], [0.0, 2.83, 19.11], [-5.05, 8.59, 19.23], [-1.4, 9.39, 19.56], [3.65, 6.72, 19.68], [0.0, 6.35, 20.31], [1.4, 3.37, 20.96], [-2.26, 12.5, 21.49], [-3.65, 9.52, 22.14], [0.0, 0.71, 22.77], [2.26, 6.48, 22.89], [5.91, 7.28, 23.22], [3.65, 4.6, 23.34], [0.0, 4.24, 23.97], [-5.91, 9.7, 24.62], [-2.26, 10.38, 25.15], [3.65, 7.4, 25.8], [0.0, 7.04, 26.43], [2.27, 4.36, 26.62], [-1.36, 13.56, 26.85], [-3.65, 10.91, 27.01], [-0.01, 2.16, 27.65], [1.47, 7.63, 28.27], [5.14, 8.07, 28.68], [3.79, 5.14, 29.56], [0.18, 5.14, 30.09], [-5.12, 10.58, 30.33], [-1.43, 11.16, 30.68], [-3.77, 8.6, 30.49], [7.03, 8.59, 31.14], [1.62, 5.32, 32.02], [-2.28, 3.91, 6.78], [3.7, 9.55, 7.73], [0.08, 9.12, 8.14], [-4.97, 6.42, 8.17], [-1.42, 7.32, 8.5], [-3.56, 4.55, 8.67], [-0.06, 12.85, 9.25], [1.4, 9.78, 10.01], [5.09, 10.37, 10.56], [-3.67, 7.37, 11.16], [-0.01, 15.51, 11.8], [2.25, 12.82, 11.91], [-1.4, 5.19, 12.24], [3.65, 10.95, 12.36], [0.0, 10.59, 12.99], [-5.91, 7.61, 13.64], [-2.26, 8.29, 14.17], [-3.65, 5.31, 14.82], [0.0, 13.39, 15.45], [2.26, 10.71, 15.57], [-1.4, 3.07, 15.9], [3.65, 8.83, 16.02], [0.0, 8.47, 16.65], [1.4, 13.93, 17.3], [-2.26, 6.17, 17.83], [3.65, 11.63, 18.48], [0.0, 11.27, 19.11], [2.26, 8.59, 19.23], [5.91, 9.39, 19.56], [-3.65, 6.72, 19.68], [0.0, 14.8, 20.31], [1.4, 11.81, 20.96], [-2.26, 4.06, 21.49], [3.65, 9.52, 22.14], [0.0, 9.15, 22.77], [-5.05, 6.48, 22.89], [-1.4, 7.28, 23.22], [-3.65, 4.6, 23.34], [0.0, 12.68, 23.97], [1.4, 9.7, 24.62], [5.05, 10.38, 25.15], [-3.65, 7.4, 25.8], [0.0, 15.48, 26.43], [2.24, 12.76, 26.57], [-1.38, 5.15, 26.9], [3.67, 10.9, 27.01], [-0.04, 10.57, 27.66], [-5.92, 7.57, 28.29], [-2.17, 8.21, 28.78], [-3.7, 5.3, 29.31], [0.13, 12.75, 31.54], [2.13, 11.38, 31.04], [-1.35, 3.38, 30.66], [3.7, 8.59, 30.51], [0.21, 8.33, 31.33], [-5.36, 6.86, 32.92], [0.38, 5.93, 57.95], [1.53, 3.09, 57.96], [2.73, 4.41, 56.65], [-3.56, 10.05, 56.47], [-2.27, 12.84, 56.78], [-1.17, 11.5, 55.33], [0.14, 14.3, 55.19], [-3.46, 12.84, 53.71], [-4.84, 10.07, 53.59], [1.34, 3.03, 52.29], [-7.11, 8.65, 52.26], [-0.99, 14.3, 52.25], [-2.09, 12.89, 50.93], [3.86, 7.24, 50.83], [0.2, 3.02, 49.33], [1.56, 5.85, 49.24], [-4.65, 10.07, 47.91], [-3.46, 12.87, 47.9], [5.0, 7.25, 47.87], [-1.18, 14.29, 46.56], [0.16, 11.44, 46.47], [-3.49, 10.04, 44.96], [2.48, 4.44, 44.86], [1.34, 5.84, 43.56], [0.2, 3.02, 43.53], [-0.99, 11.48, 43.52], [5.22, 7.26, 42.19], [-3.45, 12.87, 42.09], [0.2, 5.83, 40.6], [1.56, 3.04, 40.5], [2.66, 4.44, 39.18], [-3.46, 10.05, 39.16], [-2.31, 12.87, 39.14], [-1.17, 11.47, 37.84], [0.16, 14.23, 37.8], [-3.5, 12.83, 36.24], [-4.74, 10.06, 36.16], [1.42, 2.95, 34.75], [0.14, 0.21, 35.13], [-1.09, 14.31, 34.86], [-2.26, 13.13, 33.45], [3.83, 7.39, 33.39], [-6.93, 8.74, 57.95], [1.53, 14.35, 57.96], [-4.57, 7.22, 56.65], [-3.56, 4.42, 56.47], [-2.27, 7.21, 56.78], [-1.17, 5.87, 55.33], [0.14, 8.67, 55.19], [-3.46, 7.22, 53.71], [2.47, 12.88, 53.59], [1.34, 14.29, 52.29], [0.2, 11.46, 52.26], [-0.99, 8.67, 52.25], [-2.09, 7.26, 50.93], [-3.45, 10.06, 50.83], [0.2, 14.27, 49.33], [-5.75, 8.67, 49.24], [2.66, 12.88, 47.91], [-3.46, 7.24, 47.9], [-2.31, 10.06, 47.87], [-1.18, 8.66, 46.56], [0.16, 5.81, 46.47], [-3.49, 4.41, 44.96], [-4.83, 7.26, 44.86], [-5.96, 8.66, 43.56], [0.2, 14.28, 43.53], [-0.99, 5.85, 43.52], [-2.09, 10.08, 42.19], [-3.45, 7.24, 42.09], [-7.11, 8.65, 40.6], [1.56, 14.3, 40.5], [-4.65, 7.26, 39.18], [-3.46, 4.42, 39.16], [-2.31, 7.25, 39.14], [-1.2, 5.85, 37.82], [0.18, 8.66, 37.67], [-3.44, 7.25, 36.11], [2.5, 12.89, 35.77], [1.18, 14.38, 34.93], [0.13, 11.52, 34.48], [-0.87, 8.69, 34.65], [-2.0, 7.28, 33.42], [-3.48, 10.17, 33.16], [0.38, 11.56, 57.95], [1.53, 8.72, 57.96], [2.73, 10.04, 56.65], [3.75, 7.24, 56.47], [5.04, 10.03, 56.78], [6.14, 8.69, 55.33], [0.14, 3.04, 55.19], [3.84, 10.03, 53.71], [2.47, 7.25, 53.59], [1.34, 8.66, 52.29], [0.2, 5.84, 52.26], [-0.99, 3.04, 52.25], [5.22, 10.08, 50.93], [-3.45, 4.43, 50.83], [0.2, 8.65, 49.33], [1.56, 11.48, 49.24], [2.66, 7.26, 47.91], [3.85, 10.05, 47.9], [-2.31, 4.43, 47.87], [-1.18, 3.03, 46.56], [0.16, 0.19, 46.47], [3.82, 7.22, 44.96], [2.48, 10.07, 44.86], [1.34, 11.47, 43.56], [0.2, 8.65, 43.53], [6.31, 8.67, 43.52], [-2.09, 4.45, 42.19], [3.86, 10.06, 42.09], [0.2, 11.46, 40.6], [1.56, 8.67, 40.5], [2.66, 10.07, 39.18], [3.85, 7.24, 39.16], [5.0, 10.06, 39.14], [6.13, 8.64, 37.88], [0.22, 3.0, 37.74], [3.82, 10.06, 36.23], [2.49, 7.29, 36.14], [1.41, 8.69, 34.73], [0.2, 5.81, 34.85], [-0.87, 2.98, 34.85], [5.33, 9.99, 33.6], [-3.11, 4.33, 33.13]], "largest_force_eV_per_A": 0.064}, "notes_on_the_results": {"warnings": ["The joined cell has rearranged, moving an atom of Se in BaSe₃ by 1.8 Å, and another search could end elsewhere.", "The crystals have begun to react or mix, and the values include that. These atoms have lost at least half of their shortest bonds to their own crystal, and are bonded to the other: 1 Se of BaSe₃ (from Se to Sr) and 1 Se of BaSe₃ (from Se to P)."]}, "run_times": ["structure search with the learned potential PET-MAD and D3 (238 atoms): 620 s on 16 vCPUs (AMD EPYC).", "r²SCAN+rVV10 potentials and edges of a bulk crystal in our DFT code, 2 runs (8 to 14 atoms): 6 to 8 s each on 16 vCPUs (AMD EPYC).", "HSE06 band edges of a bulk crystal in our DFT code, 2 runs (8 to 14 atoms): 17 to 23 s each on 16 vCPUs (AMD EPYC).", "r²SCAN+rVV10 relaxation of a slab in our DFT code, 3 runs (112 to 238 atoms): 161 to 1,637 s each on 16 vCPUs (AMD EPYC).", "r²SCAN+rVV10 single point of a slab in our DFT code, 3 runs (112 to 238 atoms): 86 to 554 s each on 16 vCPUs (AMD EPYC, Intel Xeon)."]}